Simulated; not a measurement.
{"material": "P2₁3 RuSi(100) on Pnma PbBr₂(100)", "family": "junctions of semiconductors and insulators", "design": {"substrate": "PbBr2", "film": "RuSi", "fit": 1}, "method": "One abrupt interface between two stoichiometric slabs in vacuum, at 0 K, with the film strained to the substrate. Indices are on the axes of each space group's standard setting. Each crystal was relaxed beforehand in r²SCAN+rVV10 in VASP. The learned potential PET-MAD ranked its faces and endings, and with D3 chose the arrangement, and but for magnetic metals and some other magnets set the film's thinning and inner displacements and each slab's far face, which DFT holds as they are. r²SCAN+rVV10 in our DFT code (PAW, 480 eV, dipole correction) relaxed up to 6 Å on each side of the interface, and the same atoms of each slab alone, for up to three pairs of endings. The values are those of the pair with the highest work of separation less the cost of its two cuts, which is the potential's less what the bare slabs gain in DFT. Band edges are those of the unstrained bulk crystals in HSE06, plus any spin–orbit shift, lined up by the atoms' potentials in each slab's middle, and followed to the interface along any field there. The spin–orbit shifts of PbBr₂ and RuSi are HSE06's own, on that build. They're how far the whole zone's edges move, against the mean potential, when the coupling is turned on.", "check_against_measurements": {"summary": "The valence offsets were compared with published measurements on 103 pairs, whatever face was measured, and the conduction offsets on 40, many of them derived from measured gaps. They were 0.91 and 0.93 eV off (root mean square). Half of the valence offsets were within 0.38 eV, but 19 missed by over 1 eV, and the worst by 3.9 eV. Sorted afterwards, those with a face that is said to be made neutral by a partly filled plane, or with a warning of a field, did no better than predicting no change, and those with a gap of over 6 eV were about 1.2 eV off. The work and the dipole are unchecked. About a fifth of the library was added after this comparison: most of its magnets, ordered alloys and semimetals, every crystal of over 24 atoms, and those with Pr, Nd or a noble gas.", "properties": {"valence offset": {"bar": "missed, with a mean error in a change of 0.92 eV, against a bar of 0.35 and 1.76 for predicting no change", "least_change_taken_as_resolved": "0.95 eV"}, "conduction offset": {"bar": "missed, with a mean error in a change of 0.70 eV, against a bar of 0.35 and 1.42 for predicting no change", "least_change_taken_as_resolved": "0.95 eV"}}}, "warnings": ["Nothing tests how far the two crystals would react in time, or whether this interface could be grown. Other faces, endings or oxygen contents can give very different values."], "caution": "Some of these results are doubtful; see the notes after them.", "substrate": {"formula": "PbBr2", "space_group": "Pnma", "lattice_lengths_A": [8.011, 4.732, 9.574], "face": "(100)", "cells_in_the_ending": 1, "outer_planes_before_relaxing": "Br, Br at 1.3 Å, Pb₂ at 2.1 Å (the cut goes through a plane of Br₂, and leaves it partly filled, with Br)", "on_the_relaxed_bare_face": "each element's outermost atom lies at a depth of 0.0 Å for Br and 1.8 Å for Pb", "hse06_gap_eV": 3.39, "r2scan_rvv10_gap_without_spin_orbit_coupling_eV": 3.55, "spin_orbit_coupling_included": true, "bare_ionisation_energy_eV": 7.85, "bare_electron_affinity_eV": 4.46}, "film": {"formula": "RuSi", "space_group": "P2_13", "lattice_lengths_A": [4.701, 4.701, 4.701], "face": "(100)", "cells_in_the_ending": 1, "outer_planes_before_relaxing": "RuSi, RuSi at 1.1 Å, RuSi at 2.4 Å", "on_the_relaxed_bare_face": "each element's outermost atom lies at a depth of 0.0 Å for Ru and 0.0 Å for Si", "note": "The lattice lengths are the unstrained crystal's, and the bare levels the strained film's.", "hse06_gap_eV": 0.64, "r2scan_rvv10_gap_without_spin_orbit_coupling_eV": 0.3, "spin_orbit_coupling_included": true, "bare_ionisation_energy_eV": 4.95, "bare_electron_affinity_eV": 4.3}, "fit": "2 cells of RuSi(100) on 1 of PbBr₂(100), with [010] along [010], in 45.3 Å² and 110 atoms; the film is strained by +1.8% and +0.7% in the plane and −1.2% along its normal", "values": {"valence_offset_eV": 2.62, "conduction_offset_eV": -0.13, "work_of_separation_J_per_m2": 0.76, "shortest_distance_across_A": 2.6, "interface_dipole_eV": -0.28, "alignment": "between types I and II, as the two conduction edges are nearly level"}, "standard_errors": {"work_of_separation_J_per_m2": 0.02, "valence_offset_eV": 0.7, "conduction_offset_eV": 0.7, "interface_dipole_eV": 0.53, "shortest_distance_across_A": 0.04}, "definitions": {"valence_offset_eV": "The film's valence edge less the substrate's.", "conduction_offset_eV": "The film's conduction edge less the substrate's.", "work_of_separation_J_per_m2": "The energy to part the interface into two relaxed slabs, with the film still strained.", "shortest_distance_across_A": "The shortest distance between an atom of the substrate and one of the film.", "interface_dipole_eV": "How far joining raises the film's levels against the substrate's, from where a common vacuum level puts them.", "standard_errors": "Rough allowances for tied endings, a field in a slab, charge in r²SCAN's bands or a semimetal's gap on the k-mesh. They aren't statistical, and leave out the method's own error."}, "search": ["the learned potential PET-MAD, with D3's dispersion, relaxed 32 placings of 2 pairs of endings, and has a work of separation of 0.90 J/m² for this one", "PbBr₂ ends, before relaxing and in one cell of its face, in Br, Br at 1.3 Å, Pb₂ at 2.1 Å (the cut goes through a plane of Br₂, and leaves it partly filled, with Br)", "RuSi ends, before relaxing and in one cell of its face, in RuSi, RuSi at 1.1 Å, RuSi at 2.4 Å", "RuSi is chiral, and the search may have laid it in either hand"], "other_endings": ["in the same DFT with PbBr₂ ending in Br, Pb at 1.0 Å, Br₂ at 2.9 Å (the cut goes through a plane of Pb₂, and leaves it partly filled, with Pb), which ranks 0.01 J/m² behind: valence offset +1.23 eV, conduction offset −1.52 eV, dipole −1.33 eV and work of separation 0.72 J/m², with a bare ionisation energy of 7.51 eV for PbBr₂ and Ru–Br nearest across (its joined cell's furthest atom, of Br, moved 5.26 Å; less sure, for next to no gap in the joined cell, states deep in a bare slab's gap and a rearranged joined cell)", "another pair of endings ties with the first, in this ranking or in the potential's alone, so its values could have come first"], "bonding": "shortest distance across 2.60 Å (Ru–Br, the film's atom first); contacts within 1.17 times their covalent radii and 0.7 Å of both atoms' shortest: Ru–Br 6.6 per nm² at 2.60–2.79 Å, Si–Br 2.2 per nm² at 2.68 Å, Si–Pb 2.2 per nm² at 2.87 Å, Ru–Pb 2.2 per nm² at 2.95 Å", "structure": {"cell_A": [[4.732, 0.0, 0.0], [0.0, 9.574, 0.0], [0.0, 0.0, 57.6]], "symbols": "Br Br Pb Pb Br Br Br Br Pb Pb Br Br Br Br Pb Pb Br Br Br Br Pb Pb Br Br Br Br Pb Pb Br Br Ru Si Si Ru Ru Si Si Ru Ru Si Si Ru Ru Si Si Ru Ru Si Si Ru Ru Si Si Ru Ru Si Si Ru Ru Si Si Ru Ru Si Si Ru Ru Si Si Ru Ru Si Si Ru Ru Si Si Ru Ru Si Si Ru Ru Si Si Ru Ru Si Si Ru Ru Si Si Ru Ru Si Si Ru Ru Si Si Ru Ru Si Si Ru Ru Si Si Ru", "substrate_atoms": 30, "positions_from_the_learned_potential_A": [[3.58, 6.45, 7.07], [1.19, 9.35, 7.98], [1.25, 6.34, 8.84], [3.55, 1.09, 9.4], [3.55, 4.07, 9.8], [3.54, 8.07, 10.91], [1.18, 1.62, 11.36], [1.18, 5.55, 12.25], [1.18, 8.7, 12.99], [3.55, 3.92, 13.25], [3.55, 0.75, 13.98], [3.55, 6.34, 14.98], [1.18, 3.23, 15.26], [1.18, 8.82, 16.26], [1.18, 5.66, 17.0], [3.55, 0.87, 17.25], [3.55, 4.04, 17.99], [3.55, 8.02, 18.98], [1.18, 1.55, 19.27], [1.18, 5.54, 20.27], [1.18, 8.7, 21.0], [3.55, 3.92, 21.26], [3.55, 0.51, 22.28], [3.53, 6.36, 23.09], [1.2, 3.18, 23.15], [0.91, 8.41, 26.36], [1.11, 5.49, 24.93], [3.49, 0.87, 26.59], [3.5, 5.55, 26.88], [0.97, 2.96, 26.67], [1.06, 1.75, 50.53], [3.49, 2.55, 50.5], [1.0, 4.12, 49.84], [3.45, 0.2, 49.67], [2.43, 2.69, 48.35], [0.14, 1.68, 48.34], [2.54, 0.13, 47.47], [0.02, 3.91, 47.33], [1.12, 1.5, 46.15], [3.35, 2.5, 46.0], [0.97, 4.08, 45.16], [3.5, 0.3, 45.02], [2.37, 2.69, 43.83], [0.16, 1.69, 43.68], [2.53, 0.12, 42.84], [0.0, 3.9, 42.7], [1.13, 1.5, 41.5], [3.34, 2.51, 41.36], [0.97, 4.08, 40.52], [3.5, 0.3, 40.38], [2.37, 2.69, 39.18], [0.16, 1.69, 39.03], [2.53, 0.12, 38.19], [0.0, 3.9, 38.05], [1.13, 1.5, 36.85], [3.34, 2.51, 36.71], [0.97, 4.08, 35.87], [3.5, 0.3, 35.73], [2.37, 2.69, 34.53], [0.16, 1.69, 34.39], [2.53, 0.11, 33.56], [0.01, 3.9, 33.4], [1.14, 1.51, 32.23], [3.32, 2.55, 32.07], [0.95, 4.04, 31.2], [3.49, 0.33, 31.18], [2.41, 2.64, 29.89], [0.14, 1.74, 29.71], [2.35, 0.23, 29.14], [0.12, 4.1, 28.81], [1.06, 6.54, 50.53], [3.49, 7.33, 50.5], [1.0, 8.91, 49.84], [3.45, 4.98, 49.67], [2.43, 7.48, 48.35], [0.14, 6.47, 48.34], [2.54, 4.92, 47.47], [0.02, 8.7, 47.33], [1.12, 6.29, 46.15], [3.35, 7.29, 46.0], [0.97, 8.86, 45.16], [3.5, 5.08, 45.02], [2.37, 7.47, 43.83], [0.16, 6.47, 43.68], [2.53, 4.9, 42.84], [0.0, 8.69, 42.7], [1.13, 6.29, 41.5], [3.34, 7.3, 41.36], [0.97, 8.86, 40.52], [3.5, 5.08, 40.38], [2.37, 7.47, 39.18], [0.16, 6.47, 39.03], [2.53, 4.9, 38.19], [0.0, 8.69, 38.05], [1.13, 6.29, 36.85], [3.34, 7.3, 36.71], [0.97, 8.86, 35.87], [3.5, 5.08, 35.73], [2.37, 7.47, 34.53], [0.16, 6.47, 34.39], [2.53, 4.9, 33.55], [0.02, 8.69, 33.41], [1.13, 6.28, 32.22], [3.32, 7.31, 32.1], [0.96, 8.88, 31.2], [3.5, 5.11, 31.12], [2.4, 7.45, 29.93], [0.14, 6.6, 29.76], [2.2, 5.09, 29.17], [0.07, 8.98, 28.85]], "relaxed_positions_A": [[3.58, 6.45, 7.07], [1.19, 9.35, 7.98], [1.25, 6.34, 8.84], [3.55, 1.09, 9.4], [3.55, 4.07, 9.8], [3.54, 8.07, 10.91], [1.18, 1.62, 11.36], [1.18, 5.55, 12.25], [1.18, 8.7, 12.99], [3.55, 3.92, 13.25], [3.55, 0.75, 13.98], [3.55, 6.34, 14.98], [1.18, 3.23, 15.26], [1.18, 8.82, 16.26], [1.18, 5.66, 17.0], [3.55, 0.87, 17.25], [3.55, 4.04, 17.99], [3.55, 8.02, 18.98], [1.18, 1.55, 19.27], [1.18, 5.54, 20.27], [1.18, 8.7, 21.0], [3.55, 3.92, 21.26], [3.55, 0.51, 22.25], [3.53, 6.35, 23.04], [1.2, 3.15, 23.09], [0.9, 8.38, 26.32], [1.1, 5.47, 24.91], [3.53, 0.83, 26.58], [3.5, 5.57, 26.82], [0.96, 2.97, 26.62], [1.07, 1.78, 50.54], [3.5, 2.58, 50.51], [1.0, 4.15, 49.85], [3.46, 0.23, 49.68], [2.44, 2.72, 48.36], [0.15, 1.71, 48.36], [2.55, 0.16, 47.48], [0.02, 3.94, 47.35], [1.12, 1.53, 46.16], [3.36, 2.53, 46.01], [0.98, 4.11, 45.18], [3.51, 0.32, 45.04], [2.38, 2.72, 43.84], [0.17, 1.72, 43.69], [2.53, 0.15, 42.85], [0.01, 3.93, 42.71], [1.14, 1.53, 41.51], [3.35, 2.54, 41.37], [0.98, 4.11, 40.53], [3.51, 0.32, 40.39], [2.38, 2.72, 39.19], [0.17, 1.72, 39.05], [2.53, 0.15, 38.21], [0.01, 3.93, 38.06], [1.14, 1.53, 36.87], [3.35, 2.54, 36.72], [0.98, 4.11, 35.88], [3.51, 0.32, 35.74], [2.38, 2.72, 34.54], [0.17, 1.72, 34.4], [2.53, 0.14, 33.55], [0.01, 3.93, 33.42], [1.12, 1.54, 32.25], [3.33, 2.55, 32.08], [0.96, 4.09, 31.21], [3.48, 0.34, 31.19], [2.4, 2.64, 29.91], [0.13, 1.74, 29.7], [2.34, 0.21, 29.13], [0.11, 4.13, 28.79], [1.07, 6.57, 50.54], [3.5, 7.36, 50.51], [1.0, 8.94, 49.85], [3.46, 5.01, 49.68], [2.44, 7.51, 48.36], [0.15, 6.5, 48.36], [2.55, 4.95, 47.48], [0.02, 8.73, 47.35], [1.12, 6.32, 46.16], [3.36, 7.32, 46.01], [0.98, 8.89, 45.18], [3.51, 5.11, 45.04], [2.38, 7.5, 43.84], [0.17, 6.5, 43.69], [2.53, 4.93, 42.85], [0.01, 8.72, 42.71], [1.14, 6.32, 41.51], [3.35, 7.33, 41.37], [0.98, 8.89, 40.53], [3.51, 5.11, 40.39], [2.38, 7.5, 39.19], [0.17, 6.5, 39.05], [2.53, 4.93, 38.21], [0.01, 8.72, 38.06], [1.14, 6.32, 36.87], [3.35, 7.33, 36.72], [0.98, 8.89, 35.88], [3.51, 5.11, 35.74], [2.38, 7.5, 34.54], [0.17, 6.5, 34.4], [2.53, 4.92, 33.55], [0.02, 8.71, 33.43], [1.13, 6.32, 32.24], [3.33, 7.34, 32.09], [0.97, 8.92, 31.2], [3.5, 5.12, 31.15], [2.39, 7.44, 29.93], [0.15, 6.55, 29.73], [2.26, 5.04, 29.13], [0.05, 8.97, 28.84]], "largest_force_eV_per_A": 0.062}, "notes_on_the_results": {"warnings": ["PbBr₂'s bare levels, and so the dipole, are those of its partly filled plane, and may be far from a real surface's. So may the line-up, where the crystals hardly bond.", "Alone, the slab of RuSi has states deep in its gap, as a face that isn't fully reconstructed does. Its bare levels, the dipole and the work may therefore be far from a real surface's, and so may the line-up where the crystals hardly bond.", "The joined cell has next to no gap in r²SCAN, so the offsets depend on how the states there are filled.", "The joined cell has rearranged, moving an atom of Br in PbBr₂ by 2.1 Å, and another search could end elsewhere.", "The comparison with measurements had no search of the whole zone, and took every spin–orbit shift from r²SCAN, so it doesn't test how the edges of PbBr₂ and RuSi are found here."]}, "run_times": ["structure search with the learned potential PET-MAD and D3 (110 atoms): 228 s on 16 vCPUs (Intel Xeon).", "r²SCAN+rVV10 potentials and edges of a bulk crystal in our DFT code, 2 runs (8 to 12 atoms): 5 to 6 s each on 16 vCPUs (AMD EPYC).", "HSE06 band edges of a bulk crystal in our DFT code, 2 runs (8 to 12 atoms): 9 to 11 s each on 16 vCPUs (AMD EPYC).", "r²SCAN+rVV10 relaxation of a slab in our DFT code, 5 runs (30 to 110 atoms): 30 to 368 s each on 16 vCPUs (AMD EPYC, Intel Xeon).", "r²SCAN+rVV10 single point of a slab in our DFT code, 5 runs (30 to 110 atoms): 13 to 113 s each on 16 vCPUs (AMD EPYC, Intel Xeon).", "HSE06 band edges of PbBr₂, at listed points and over the zone, in our DFT code (12 atoms): 16 s on 16 vCPUs (AMD EPYC).", "HSE06 band edges of PbBr₂ over the zone, without and with spin–orbit coupling, each started from r²SCAN, in our DFT code (12 atoms): 86 s on 16 vCPUs (Intel Xeon).", "HSE06 band edges of RuSi, at listed points and over the zone, in our DFT code (8 atoms): 16 s on 16 vCPUs (Intel Xeon).", "HSE06 band edges of RuSi over the zone, without and with spin–orbit coupling, each started from r²SCAN, in our DFT code (8 atoms): 74 s on 16 vCPUs (Intel Xeon)."]}